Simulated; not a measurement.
{"material": "Im-3m Nb(110) on P2/c MgWO₄(010)", "family": "metals on semiconductors and insulators", "design": {"substrate": "MgWO4", "film": "Nb", "fit": 1}, "method": "One abrupt interface between two stoichiometric slabs in vacuum, at 0 K, with the film strained to the substrate. Indices are on the axes of each space group's standard setting. Each crystal was relaxed beforehand in r²SCAN+rVV10 in VASP. The learned potential PET-MAD ranked its faces and endings, and with D3 chose the arrangement, and but for magnetic metals and some other magnets set the film's thinning and inner displacements and each slab's far face, which DFT holds as they are. r²SCAN+rVV10 in our DFT code (PAW, 480 eV, dipole correction) relaxed up to 6 Å on each side of the interface, and the same atoms of each slab alone, for up to three pairs of endings. The values are those of the pair with the highest work of separation less the cost of its two cuts, which is the potential's less what the bare slabs gain in DFT. Band edges are those of the unstrained bulk crystals in HSE06, plus any spin–orbit shift from r²SCAN in VASP, lined up by the atoms' potentials in each slab's middle, and followed to the interface along any field there.", "check_against_measurements": {"summary": "The barriers were compared with published measurements on 249 pairs, whatever face was measured and with a pair's two barriers related by its measured gap, and were 0.45 eV off for electrons and 0.53 for holes (root mean square), with the largest misses on wide gaps. Their differences between two substrates under one metal beat predicting none, though for electrons only narrowly without the gaps of over 5 eV, but those between two metals on one substrate didn't: they were 0.44 eV off against 0.38, though 70% of those measured at 0.2 eV or more had the right sign. The works were compared with those of 62 pairs, mostly from liquid drops on ceramics or glass and then raised by 28% (the median by which the solid metals' calculated surface energies exceed their liquids' measured surface tensions), and were 0.76 J/m² too high on average, most of all on nitrides, SiC and diamond, and their differences were worse than predicting none (1.04 against 0.54 J/m²). The dipole is unchecked. Where two metals' barriers were calculated to differ by 0.65 eV or more, the measured difference was typically a third of that, so a ranking of metals is the calculation's, and may not hold in real contacts. The 25 electron barriers that were calculated at 0.6 eV or less, with 1.5 eV or more for holes, were 0.5 eV too low on average. About a fifth of the library was added after this comparison: most of its magnets, ordered alloys and semimetals, every crystal of over 24 atoms, and those with Pr, Nd or a noble gas. Eleven electron barriers with those metals, seven of them Cr's, were then 0.77 eV off, or 0.43 without Cr on BN, which was 2.2 eV too low. Three more were stopped unfinished.", "properties": {"electron barrier": {"bar": "missed, with an error in a change of substrate of 0.63 eV, against a bar of 0.40 and 1.31 for predicting no change", "least_change_taken_as_resolved": "0.65 eV"}, "hole barrier": {"bar": "missed, with an error in a change of substrate of 0.80 eV, against a bar of 0.40 and 1.71 for predicting no change", "least_change_taken_as_resolved": "0.8 eV"}}, "failed": {"a barrier's change between two metals on one substrate": "an error of 0.44 eV, against a bar of 0.40 and 0.38 for predicting no change", "work of separation": "an error in a change of 1.04 J/m², against a bar of 0.45 and 0.54 for predicting no change"}}, "known_limit": "Against measurements of liquid metals on crystals with a gap, this method's works of separation did worse than predicting no change. They are those of ideal, clean faces, and can be many times the measured ones, above all on diamond, SiC and nitrides.", "warnings": ["Nothing tests how far the two crystals would react in time, or whether this interface could be grown. Other faces, endings or oxygen contents can give very different values."], "substrate": {"formula": "MgWO4", "space_group": "P2/c", "lattice_lengths_A": [4.658, 5.651, 4.908], "face": "(010)", "cells_in_the_ending": 1, "outer_planes_before_relaxing": "MgO₂, W at 1.1 Å, O₂ at 1.5 Å, O₂ at 2.7 Å", "on_the_relaxed_bare_face": "each element's outermost atom lies at a depth of 0.0 Å for O, 0.5 Å for Mg and 1.1 Å for W", "hse06_gap_eV": 4.81, "r2scan_rvv10_gap_without_spin_orbit_coupling_eV": 3.78, "spin_orbit_coupling_included": true, "bare_ionisation_energy_eV": 7.97, "bare_electron_affinity_eV": 3.15}, "film": {"formula": "Nb", "space_group": "Im-3m", "lattice_lengths_A": [3.294, 3.294, 3.294], "face": "(110)", "cells_in_the_ending": 1, "outer_planes_before_relaxing": "Nb, Nb at 2.3 Å", "note": "The lattice lengths are the unstrained crystal's, and the bare levels the strained film's.", "bare_work_function_eV": 4.71}, "fit": "6 cells of Nb(110) on 2 of MgWO₄(010), with [1-10] along [100], in 45.7 Å² and 126 atoms; the film is strained by +0.2% and −0.9% in the plane and +0.6% along its normal", "values": {"electron_barrier_eV": 0.46, "hole_barrier_eV": 4.36, "work_of_separation_J_per_m2": 1.58, "shortest_distance_across_A": 2.16, "interface_dipole_eV": 1.1}, "standard_errors": {}, "definitions": {"electron_barrier_eV": "The substrate's conduction edge less the Fermi level.", "hole_barrier_eV": "The Fermi level less the substrate's valence edge.", "work_of_separation_J_per_m2": "The energy to part the interface into two relaxed slabs, with the film still strained.", "shortest_distance_across_A": "The shortest distance between an atom of the substrate and one of the film.", "interface_dipole_eV": "How far joining raises the film's levels against the substrate's, from where a common vacuum level puts them."}, "search": ["the learned potential PET-MAD, with D3's dispersion, relaxed 32 placings, and has a work of separation of 1.85 J/m² for this one", "MgWO₄ ends, before relaxing and in one cell of its face, in MgO₂, W at 1.1 Å, O₂ at 1.5 Å, O₂ at 2.7 Å"], "other_endings": [], "bonding": "shortest distance across 2.16 Å (Nb–O, the film's atom first); contacts within 1.17 times their covalent radii and 0.7 Å of both atoms' shortest: Nb–O 17.5 per nm² at 2.16–2.25 Å, Nb–W 2.2 per nm² at 2.69 Å, Nb–Mg 4.4 per nm² at 2.82 Å", "structure": {"cell_A": [[4.658, 0.0, 0.0], [0.075, 9.815, 0.0], [0.0, 0.0, 46.08]], "symbols": "O O Mg W O O O O W Mg O O O O Mg W O O O O W Mg O O O O Mg W O O O O W Mg O O O O Mg W O O O O W Mg O O O O Mg W O O O O W Mg O O O O Mg W O O O O W Mg O O O O Mg W O O O O W Mg O O O O Mg W O O O O W Mg O O Nb Nb Nb Nb Nb Nb Nb Nb Nb Nb Nb Nb Nb Nb Nb Nb Nb Nb Nb Nb Nb Nb Nb Nb Nb Nb Nb Nb Nb Nb", "substrate_atoms": 96, "positions_from_the_learned_potential_A": [[1.24, 4.58, 6.85], [3.47, 2.8, 6.86], [4.66, 1.23, 7.4], [2.35, 3.69, 7.91], [1.31, 2.19, 8.44], [3.35, 0.27, 8.43], [3.37, 2.74, 9.62], [1.34, 4.63, 9.61], [2.34, 1.23, 10.09], [4.69, 3.68, 10.88], [3.53, 0.48, 11.19], [1.15, 1.98, 11.19], [1.16, 4.43, 12.55], [3.55, 2.94, 12.55], [0.01, 1.23, 12.82], [2.36, 3.68, 13.66], [1.33, 2.14, 14.08], [3.35, 0.32, 14.08], [3.36, 2.77, 15.29], [1.35, 4.59, 15.29], [2.34, 1.23, 15.72], [4.69, 3.68, 16.55], [3.53, 0.48, 16.83], [1.14, 1.97, 16.83], [1.16, 4.43, 18.2], [3.55, 2.94, 18.2], [0.01, 1.23, 18.47], [2.36, 3.68, 19.31], [1.33, 2.14, 19.73], [3.35, 0.32, 19.73], [3.36, 2.77, 20.94], [1.35, 4.59, 20.94], [2.34, 1.23, 21.37], [4.69, 3.68, 22.2], [3.53, 0.48, 22.48], [1.14, 1.97, 22.48], [1.16, 4.4, 23.85], [3.54, 2.89, 23.84], [0.01, 1.23, 24.11], [2.34, 3.61, 24.94], [1.27, 2.15, 25.49], [3.4, 0.31, 25.49], [3.32, 2.76, 26.6], [1.33, 4.64, 26.49], [2.34, 1.23, 27.15], [4.65, 3.77, 27.52], [3.52, 0.14, 28.35], [1.17, 2.32, 28.36], [1.27, 9.49, 6.85], [3.5, 7.7, 6.86], [4.7, 6.14, 7.4], [2.39, 8.59, 7.91], [1.35, 7.1, 8.44], [3.39, 5.18, 8.43], [3.41, 7.65, 9.62], [1.37, 9.54, 9.61], [2.38, 6.14, 10.09], [4.72, 8.59, 10.88], [3.56, 5.38, 11.19], [1.18, 6.89, 11.19], [1.2, 9.33, 12.55], [3.59, 7.84, 12.55], [0.05, 6.13, 12.82], [2.39, 8.59, 13.66], [1.37, 7.04, 14.08], [3.38, 5.23, 14.08], [3.4, 7.68, 15.29], [1.39, 9.5, 15.29], [2.38, 6.13, 15.72], [4.72, 8.59, 16.55], [3.57, 5.39, 16.83], [1.18, 6.88, 16.83], [1.2, 9.33, 18.2], [3.59, 7.84, 18.2], [0.05, 6.13, 18.47], [2.39, 8.59, 19.31], [1.37, 7.04, 19.73], [3.38, 5.23, 19.73], [3.4, 7.68, 20.94], [1.39, 9.5, 20.94], [2.38, 6.13, 21.37], [4.72, 8.59, 22.2], [3.57, 5.39, 22.48], [1.18, 6.88, 22.48], [1.21, 9.38, 23.84], [3.59, 7.86, 23.86], [0.05, 6.13, 24.07], [2.41, 8.66, 24.94], [1.34, 7.11, 25.4], [3.42, 5.16, 25.4], [3.43, 7.63, 26.5], [1.43, 9.52, 26.59], [2.38, 6.14, 26.89], [0.12, 8.5, 27.52], [3.49, 5.31, 28.22], [1.26, 6.95, 28.21], [0.07, 9.38, 39.23], [0.01, 1.21, 36.99], [0.07, 9.39, 34.64], [4.66, 1.21, 32.33], [0.07, 9.44, 30.2], [2.34, 1.2, 39.23], [2.35, 2.84, 36.99], [2.34, 1.21, 34.64], [2.34, 2.87, 32.32], [2.34, 1.22, 29.81], [0.02, 2.84, 39.23], [0.03, 4.48, 36.99], [0.02, 2.84, 34.64], [4.69, 4.52, 32.29], [4.67, 2.81, 30.2], [2.36, 4.47, 39.23], [2.38, 6.11, 36.99], [2.36, 4.48, 34.64], [2.38, 6.12, 32.17], [2.49, 4.41, 29.93], [0.05, 6.11, 39.23], [0.06, 7.75, 36.99], [0.05, 6.12, 34.64], [4.71, 7.71, 32.3], [0.06, 6.12, 29.86], [2.39, 7.74, 39.23], [2.4, 9.38, 36.99], [2.39, 7.75, 34.64], [2.4, 9.37, 32.32], [2.27, 7.83, 29.94]], "relaxed_positions_A": [[1.24, 4.58, 6.85], [3.47, 2.8, 6.86], [4.66, 1.23, 7.4], [2.35, 3.69, 7.91], [1.31, 2.19, 8.44], [3.35, 0.27, 8.43], [3.37, 2.74, 9.62], [1.34, 4.63, 9.61], [2.34, 1.23, 10.09], [4.69, 3.68, 10.88], [3.53, 0.48, 11.19], [1.15, 1.98, 11.19], [1.16, 4.43, 12.55], [3.55, 2.94, 12.55], [0.01, 1.23, 12.82], [2.36, 3.68, 13.66], [1.33, 2.14, 14.08], [3.35, 0.32, 14.08], [3.36, 2.77, 15.29], [1.35, 4.59, 15.29], [2.34, 1.23, 15.72], [4.69, 3.68, 16.55], [3.53, 0.48, 16.83], [1.14, 1.97, 16.83], [1.16, 4.43, 18.2], [3.55, 2.94, 18.2], [0.01, 1.23, 18.47], [2.36, 3.68, 19.31], [1.33, 2.14, 19.73], [3.35, 0.32, 19.73], [3.36, 2.77, 20.94], [1.35, 4.59, 20.94], [2.34, 1.23, 21.37], [4.69, 3.68, 22.2], [3.53, 0.48, 22.48], [1.14, 1.97, 22.48], [1.15, 4.41, 23.86], [3.53, 2.89, 23.83], [0.01, 1.23, 24.16], [2.34, 3.61, 24.95], [1.27, 2.15, 25.49], [3.4, 0.31, 25.49], [3.31, 2.77, 26.61], [1.3, 4.65, 26.54], [2.34, 1.23, 27.17], [4.6, 3.79, 27.59], [3.58, 0.25, 28.37], [1.1, 2.2, 28.37], [1.27, 9.49, 6.85], [3.5, 7.7, 6.86], [4.7, 6.14, 7.4], [2.39, 8.59, 7.91], [1.35, 7.1, 8.44], [3.39, 5.18, 8.43], [3.41, 7.65, 9.62], [1.37, 9.54, 9.61], [2.38, 6.14, 10.09], [4.72, 8.59, 10.88], [3.56, 5.38, 11.19], [1.18, 6.89, 11.19], [1.2, 9.33, 12.55], [3.59, 7.84, 12.55], [0.05, 6.13, 12.82], [2.39, 8.59, 13.66], [1.37, 7.04, 14.08], [3.38, 5.23, 14.08], [3.4, 7.68, 15.29], [1.39, 9.5, 15.29], [2.38, 6.13, 15.72], [4.72, 8.59, 16.55], [3.57, 5.39, 16.83], [1.18, 6.88, 16.83], [1.2, 9.33, 18.2], [3.59, 7.84, 18.2], [0.05, 6.13, 18.47], [2.39, 8.59, 19.31], [1.37, 7.04, 19.73], [3.38, 5.23, 19.73], [3.4, 7.68, 20.94], [1.39, 9.5, 20.94], [2.38, 6.13, 21.37], [4.72, 8.59, 22.2], [3.57, 5.39, 22.48], [1.18, 6.88, 22.48], [1.22, 9.38, 23.83], [3.6, 7.86, 23.86], [0.05, 6.13, 24.12], [2.41, 8.66, 24.95], [1.34, 7.12, 25.4], [3.41, 5.15, 25.4], [3.46, 7.62, 26.54], [1.44, 9.5, 26.61], [2.38, 6.13, 26.9], [0.15, 8.48, 27.59], [3.44, 5.39, 28.29], [1.31, 6.87, 28.29], [0.07, 9.4, 39.28], [0.01, 1.22, 37.05], [0.07, 9.4, 34.69], [4.67, 1.23, 32.4], [0.02, 9.41, 30.25], [2.34, 1.22, 39.28], [2.35, 2.86, 37.05], [2.34, 1.23, 34.69], [2.35, 2.86, 32.4], [2.34, 1.22, 29.85], [0.02, 2.85, 39.28], [0.03, 4.49, 37.05], [0.02, 2.86, 34.69], [4.69, 4.53, 32.41], [4.73, 2.86, 30.25], [2.36, 4.49, 39.28], [2.37, 6.13, 37.05], [2.36, 4.5, 34.69], [2.38, 6.13, 32.33], [2.46, 4.44, 30.07], [0.05, 6.13, 39.28], [0.06, 7.77, 37.05], [0.05, 6.13, 34.69], [4.71, 7.74, 32.41], [0.05, 6.13, 29.97], [2.39, 7.76, 39.28], [2.4, 9.4, 37.05], [2.39, 7.77, 34.69], [2.4, 9.41, 32.4], [2.29, 7.82, 30.07]], "largest_force_eV_per_A": 0.014}, "run_times": ["structure search with the learned potential PET-MAD and D3 (126 atoms): 264 s on 16 vCPUs (AMD EPYC).", "r²SCAN+rVV10 potentials and edges of a bulk crystal in our DFT code (12 atoms): 5 s on 16 vCPUs (AMD EPYC).", "HSE06 band edges of a bulk crystal in our DFT code (12 atoms): 13 s on 16 vCPUs (AMD EPYC).", "r²SCAN+rVV10 relaxation of a slab in our DFT code, 3 runs (30 to 126 atoms): 23 to 690 s each on 16 vCPUs (AMD EPYC).", "r²SCAN+rVV10 single point of a slab in our DFT code, 3 runs (30 to 126 atoms): 41 to 276 s each on 16 vCPUs (AMD EPYC)."]}